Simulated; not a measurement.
{"series": "The ideal strength of L1₂ crystals in shear on (1 1 1) along [1 -1 0]", "what_changes": "the crystal", "about": "These values are gathered from the members' own records, and the series may have further members that aren't given here. A pair of members is compared in the methods that have both. The methods disagree on it if two put it in opposite orders, each by more than any stated margin, and it's otherwise too close to tell if one is within that margin. Signs are counted likewise. A percentage is null where the mean size is within the margin. Agreement between methods doesn't show that they're right.", "quantities": [{"quantity": "the peak stress, in GPa", "methods_and_checks": ["The ideal strength is the first peak of the true stress against the engineering strain, along a path that keeps the cell's periodicity and the symmetry that the load leaves. It is an upper bound for a crystal with no defects, and real ones usually fail far below it. Each functional followed its own path in VASP 6.6.1 (a patched build). On the cases calculated so far, the main method missed its check against published measurements, most of them taken from abstracts or at second hand: a crystal's lowest limit in shear differed from the stress at an indenter's first pop-in by 38% (1.9 GPa) at the median of 22 crystals, and was the higher in 12, and the order was right in 83% of the pairs whose measurements differ by over 30%."], "members": [{"member": "L1₂ Al3Sc", "r2SCAN": 8.37, "PBEsol": 7.74, "RPBE": 6.82}, {"member": "L1₂ Ni3Al", "PBEsol": 5.08, "r2SCAN": 6.73, "RPBE": 4.8}, {"member": "L1₂ Ni3Si", "note": "In r²SCAN the path becomes unstable at about 6.0% strain and 5.77 GPa, which is 56% of its highest stress, by a soft phonon at q = (0.5, 0.5, 0.5). Beyond that the crystal would leave this path. It may fail there, or turn into a less symmetric form that carries more, which wasn't followed.", "r2SCAN": 10.3, "PBEsol": 10.2, "RPBE": 8.56}], "agreement": {"margin": 0.2, "all methods": {"on_each_member's_sign": {"agree": 3, "disagree": 0}, "on_each_pair's_order": {"agree": 3, "disagree": 0}}, "PBEsol against r2SCAN": {"on_each_member's_sign": {"agree": 3, "disagree": 0}, "on_each_pair's_order": {"agree": 3, "disagree": 0}, "mean_difference": -0.793, "mean_absolute_difference_as_percent_of_the_mean_size": 9.4, "mean_absolute_difference_in_changes_between_members_as_percent_of_their_mean_size": 43.4}, "RPBE against r2SCAN": {"on_each_member's_sign": {"agree": 3, "disagree": 0}, "on_each_pair's_order": {"agree": 3, "disagree": 0}, "mean_difference": -1.74, "mean_absolute_difference_as_percent_of_the_mean_size": 20.6, "mean_absolute_difference_in_changes_between_members_as_percent_of_their_mean_size": 10.6}}}, {"quantity": "the strain at the peak, in per cent", "methods_and_checks": ["The ideal strength is the first peak of the true stress against the engineering strain, along a path that keeps the cell's periodicity and the symmetry that the load leaves. It is an upper bound for a crystal with no defects, and real ones usually fail far below it. Each functional followed its own path in VASP 6.6.1 (a patched build). On the cases calculated so far, the main method missed its check against published measurements, most of them taken from abstracts or at second hand: a crystal's lowest limit in shear differed from the stress at an indenter's first pop-in by 38% (1.9 GPa) at the median of 22 crystals, and was the higher in 12, and the order was right in 83% of the pairs whose measurements differ by over 30%."], "members": [{"member": "L1₂ Al3Sc", "r2SCAN": 19.9, "PBEsol": 19.7, "RPBE": 20.0}, {"member": "L1₂ Ni3Al", "PBEsol": 16.2, "r2SCAN": 14.0, "RPBE": 13.1}, {"member": "L1₂ Ni3Si", "note": "In r²SCAN the path becomes unstable at about 6.0% strain and 5.77 GPa, which is 56% of its highest stress, by a soft phonon at q = (0.5, 0.5, 0.5). Beyond that the crystal would leave this path. It may fail there, or turn into a less symmetric form that carries more, which wasn't followed.", "r2SCAN": 15.2, "PBEsol": 15.4, "RPBE": 15.2}], "agreement": {"margin": 2.0, "all methods": {"on_each_member's_sign": {"agree": 3, "disagree": 0}, "on_each_pair's_order": {"agree": 2, "disagree": 0, "too_close_to_tell": 1}}, "PBEsol against r2SCAN": {"on_each_member's_sign": {"agree": 3, "disagree": 0}, "on_each_pair's_order": {"agree": 2, "disagree": 0, "too_close_to_tell": 1}, "mean_difference": 0.733, "mean_absolute_difference_as_percent_of_the_mean_size": 5.3, "mean_absolute_difference_in_changes_between_members_as_percent_of_their_mean_size": 40.7}, "RPBE against r2SCAN": {"on_each_member's_sign": {"agree": 3, "disagree": 0}, "on_each_pair's_order": {"agree": 2, "disagree": 0, "too_close_to_tell": 1}, "mean_difference": -0.267, "mean_absolute_difference_as_percent_of_the_mean_size": 2.0, "mean_absolute_difference_in_changes_between_members_as_percent_of_their_mean_size": 16.9}}}]}